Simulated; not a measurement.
{"material": "Fm-3m Tl₂PtCl₆(111) on Fm-3m HgF₂(111)", "family": "junctions of semiconductors and insulators", "design": {"substrate": "HgF2", "film": "Tl2PtCl6", "fit": 1}, "method": "One abrupt interface between two stoichiometric slabs in vacuum, at 0 K, with the film strained to the substrate. Indices are on the axes of each space group's standard setting. Each crystal was relaxed beforehand in r²SCAN+rVV10 in VASP. The learned potential PET-MAD ranked its faces and endings, and with D3 chose the arrangement, and but for magnetic metals and some other magnets set the film's thinning and inner displacements and each slab's far face, which DFT holds as they are. r²SCAN+rVV10 in our DFT code (PAW, 480 eV, dipole correction) relaxed up to 6 Å on each side of the interface, and the same atoms of each slab alone, for up to three pairs of endings. The values are those of the pair with the highest work of separation less the cost of its two cuts, which is the potential's less what the bare slabs gain in DFT. Band edges are those of the unstrained bulk crystals in HSE06, plus any spin–orbit shift from r²SCAN in VASP, lined up by the atoms' potentials in each slab's middle, and followed to the interface along any field there.", "check_against_measurements": {"summary": "The valence offsets were compared with published measurements on 103 pairs, whatever face was measured, and the conduction offsets on 40, many of them derived from measured gaps. They were 0.91 and 0.93 eV off (root mean square). Half of the valence offsets were within 0.38 eV, but 19 missed by over 1 eV, and the worst by 3.9 eV. Sorted afterwards, those with a face that is said to be made neutral by a partly filled plane, or with a warning of a field, did no better than predicting no change, and those with a gap of over 6 eV were about 1.2 eV off. The work and the dipole are unchecked. About a fifth of the library was added after this comparison: most of its magnets, ordered alloys and semimetals, every crystal of over 24 atoms, and those with Pr, Nd or a noble gas.", "properties": {"valence offset": {"bar": "missed, with a mean error in a change of 0.92 eV, against a bar of 0.35 and 1.76 for predicting no change", "least_change_taken_as_resolved": "0.95 eV"}, "conduction offset": {"bar": "missed, with a mean error in a change of 0.70 eV, against a bar of 0.35 and 1.42 for predicting no change", "least_change_taken_as_resolved": "0.95 eV"}}}, "known_limit": "Our DFT code often warns that a k-mesh, which is shifted off Γ, lacks the crystal's symmetry. For 107 bulk crystals with that warning, the HSE06 gaps were within 0.1 eV of VASP's. Its effect on the slabs is untested.", "warnings": ["Nothing tests how far the two crystals would react in time, or whether this interface could be grown. Other faces, endings or oxygen contents can give very different values."], "substrate": {"formula": "HgF2", "space_group": "Fm-3m", "lattice_lengths_A": [5.54, 5.54, 5.54], "face": "(111)", "cells_in_the_ending": 1, "outer_planes_before_relaxing": "F, Hg at 0.8 Å, F at 1.6 Å", "on_the_relaxed_bare_face": "each element's outermost atom lies at a depth of 0.0 Å for F and 0.8 Å for Hg", "hse06_gap_eV": 2.48, "r2scan_rvv10_gap_without_spin_orbit_coupling_eV": 1.44, "spin_orbit_coupling_included": true, "bare_ionisation_energy_eV": 8.75, "bare_electron_affinity_eV": 6.27}, "film": {"formula": "Tl2PtCl6", "space_group": "Fm-3m", "lattice_lengths_A": [9.698, 9.698, 9.698], "face": "(111)", "cells_in_the_ending": 1, "outer_planes_before_relaxing": "TlCl₃, Pt at 1.4 Å, TlCl₃ at 2.8 Å", "on_the_relaxed_bare_face": "each element's outermost atom lies at a depth of 0.0 Å for Cl, 0.2 Å for Tl and 1.3 Å for Pt", "note": "The lattice lengths are the unstrained crystal's, and the bare levels the strained film's.", "hse06_gap_eV": 2.56, "r2scan_rvv10_gap_without_spin_orbit_coupling_eV": 1.67, "spin_orbit_coupling_included": true, "bare_ionisation_energy_eV": 7.42, "bare_electron_affinity_eV": 4.86}, "fit": "1 cell of Tl₂PtCl₆(111) on 3 of HgF₂(111), with [10-1] along [1-21], in 39.9 Å² and 99 atoms; the film is strained by −1.1% and −1.1% in the plane and +0.9% along its normal", "values": {"valence_offset_eV": 0.64, "conduction_offset_eV": 0.72, "work_of_separation_J_per_m2": 0.47, "shortest_distance_across_A": 2.48, "interface_dipole_eV": -0.69, "alignment": "staggered (type II), with the lower conduction edge in HgF₂ and the higher valence edge in Tl₂PtCl₆"}, "standard_errors": {}, "definitions": {"valence_offset_eV": "The film's valence edge less the substrate's.", "conduction_offset_eV": "The film's conduction edge less the substrate's.", "work_of_separation_J_per_m2": "The energy to part the interface into two relaxed slabs, with the film still strained.", "shortest_distance_across_A": "The shortest distance between an atom of the substrate and one of the film.", "interface_dipole_eV": "How far joining raises the film's levels against the substrate's, from where a common vacuum level puts them."}, "search": ["the learned potential PET-MAD, with D3's dispersion, relaxed 32 placings, and has a work of separation of 0.41 J/m² for this one", "HgF₂ ends, before relaxing and in one cell of its face, in F, Hg at 0.8 Å, F at 1.6 Å", "Tl₂PtCl₆ ends, before relaxing and in one cell of its face, in TlCl₃, Pt at 1.4 Å, TlCl₃ at 2.8 Å"], "other_endings": [], "bonding": "shortest distance across 2.48 Å (Tl–F, the film's atom first); contacts within 1.17 times their covalent radii and 0.7 Å of both atoms' shortest: none", "structure": {"cell_A": [[0.0, 6.785, 0.0], [-5.876, -3.393, 0.0], [0.0, 0.0, 56.0]], "symbols": "F Hg F F Hg F F Hg F F Hg F F Hg F F Hg F F Hg F F Hg F F Hg F F Hg F F Hg F F Hg F F Hg F F Hg F F Hg F F Hg F F Hg F F Hg F F Hg F F Hg F F Hg F Tl Cl Cl Cl Pt Cl Cl Cl Tl Tl Cl Cl Cl Pt Cl Cl Cl Tl Tl Cl Cl Cl Pt Cl Cl Cl Tl Tl Cl Cl Cl Pt Cl Cl Cl Tl", "substrate_atoms": 63, "positions_from_the_learned_potential_A": [[-3.92, 2.27, 6.6], [-3.92, 0.01, 7.35], [-1.96, 1.14, 8.15], [-3.92, 0.0, 9.79], [-1.96, 1.13, 10.56], [-3.92, 2.26, 11.37], [-1.96, 1.13, 12.97], [-3.92, 2.26, 13.77], [-3.92, -0.0, 14.56], [-3.92, 2.26, 16.16], [-3.92, -0.0, 16.96], [-1.96, 1.13, 17.76], [-3.92, -0.0, 19.36], [-1.96, 1.13, 20.16], [-3.92, 2.26, 20.96], [-1.96, 1.13, 22.57], [-3.91, 2.26, 23.35], [-3.94, -0.0, 24.15], [-3.85, 2.26, 25.77], [-3.95, -0.03, 26.55], [-1.96, 1.13, 27.38], [-0.0, 2.27, 6.6], [-0.0, 0.01, 7.35], [-3.92, -2.26, 8.15], [-0.0, 0.0, 9.79], [-3.92, 4.52, 10.56], [-0.0, 2.26, 11.37], [-3.92, 4.52, 12.97], [-5.88, -1.13, 13.77], [0.0, 0.0, 14.56], [-5.88, -1.13, 16.16], [0.0, 0.0, 16.96], [-3.92, 4.52, 17.76], [0.0, 0.0, 19.36], [-3.92, 4.52, 20.16], [-5.88, -1.13, 20.96], [-3.92, 4.52, 22.56], [-0.0, 2.26, 23.35], [-5.86, 3.37, 24.15], [-0.03, 2.2, 25.78], [-5.84, 3.37, 26.55], [-3.91, 4.52, 27.33], [-1.96, -1.12, 6.6], [-1.96, 3.4, 7.35], [-0.0, 4.53, 8.15], [-1.96, 3.39, 9.79], [-0.0, 4.52, 10.56], [-1.96, 5.65, 11.37], [-5.88, 1.13, 12.97], [-1.96, -1.13, 13.77], [-1.96, 3.39, 14.56], [-1.96, -1.13, 16.16], [-1.96, 3.39, 16.96], [-5.88, 1.13, 17.76], [-1.96, 3.39, 19.36], [-5.88, 1.13, 20.16], [-1.96, -1.13, 20.96], [-0.0, 4.52, 22.56], [-1.96, 5.65, 23.35], [-1.95, 3.41, 24.15], [-1.99, -1.08, 25.78], [-1.96, 3.42, 26.56], [-5.87, 1.12, 27.15], [-3.91, 4.51, 49.29], [-0.95, 6.16, 49.4], [-3.96, 1.12, 49.4], [-0.94, 2.86, 49.4], [-5.87, 1.12, 48.07], [-4.92, -0.51, 46.7], [-1.89, 4.51, 46.7], [-4.92, 2.76, 46.7], [-1.96, 1.12, 46.62], [-5.87, 1.12, 43.81], [-2.92, 2.75, 43.74], [-0.06, 1.14, 43.73], [-2.88, -0.53, 43.74], [-1.96, 1.12, 42.39], [-0.99, -0.51, 41.03], [-3.85, 1.09, 41.03], [-1.03, 2.77, 41.03], [-3.91, 4.52, 40.96], [-1.95, 1.12, 38.16], [-4.88, -0.64, 38.09], [-2.02, 4.54, 38.08], [-4.84, 2.86, 38.09], [-3.92, 4.51, 36.74], [-2.95, 2.89, 35.38], [-5.81, -2.3, 35.38], [-2.99, -0.62, 35.38], [-5.87, 1.12, 35.31], [-3.92, 4.51, 32.47], [-0.96, 6.12, 32.44], [-4.0, 1.15, 32.44], [-0.91, 2.88, 32.44], [-5.87, 1.12, 31.04], [-4.89, -0.52, 29.7], [-1.91, 4.49, 29.71], [-4.95, 2.8, 29.7], [-1.96, 1.12, 29.91]], "relaxed_positions_A": [[-3.92, 2.27, 6.6], [-3.92, 0.01, 7.35], [-1.96, 1.14, 8.15], [-3.92, 0.0, 9.79], [-1.96, 1.13, 10.56], [-3.92, 2.26, 11.37], [-1.96, 1.13, 12.97], [-3.92, 2.26, 13.77], [-3.92, 0.0, 14.56], [-3.92, 2.26, 16.16], [-3.92, 0.0, 16.96], [-1.96, 1.13, 17.76], [-3.92, 0.0, 19.36], [-1.96, 1.13, 20.16], [-3.92, 2.26, 20.96], [-1.96, 1.14, 22.56], [-3.91, 2.26, 23.34], [-3.95, 0.01, 24.13], [-3.84, 2.27, 25.74], [-3.95, -0.01, 26.53], [-1.97, 1.13, 27.33], [-0.0, 2.27, 6.6], [-0.0, 0.01, 7.35], [-3.92, -2.26, 8.15], [-0.0, 0.0, 9.79], [-3.92, 4.52, 10.56], [0.0, 2.26, 11.37], [-3.92, 4.52, 12.97], [-5.88, -1.13, 13.77], [0.0, 0.0, 14.56], [-5.88, -1.13, 16.16], [0.0, 0.0, 16.96], [-3.92, 4.52, 17.76], [0.0, 0.0, 19.36], [-3.92, 4.52, 20.16], [-5.88, -1.13, 20.96], [-3.91, 4.53, 22.55], [0.0, 2.26, 23.34], [-5.86, 3.36, 24.12], [-0.02, 2.19, 25.72], [-5.85, 3.38, 26.53], [-3.91, 4.52, 27.28], [-1.96, -1.12, 6.6], [-1.96, 3.4, 7.35], [-0.0, 4.53, 8.15], [-1.96, 3.39, 9.79], [-0.0, 4.52, 10.56], [-1.96, 5.65, 11.37], [-5.88, 1.13, 12.97], [-1.96, -1.13, 13.77], [-1.96, 3.39, 14.56], [-1.96, -1.13, 16.16], [-1.96, 3.39, 16.96], [-5.88, 1.13, 17.76], [-1.96, 3.39, 19.36], [-5.88, 1.13, 20.16], [-1.96, -1.13, 20.96], [-0.0, 4.53, 22.53], [-1.96, 5.66, 23.34], [-1.93, 3.42, 24.11], [-2.02, -1.06, 25.74], [-1.96, 3.42, 26.52], [-5.88, 1.13, 27.01], [-3.91, 4.51, 49.09], [-0.95, 6.16, 49.21], [-3.96, 1.12, 49.2], [-0.94, 2.86, 49.21], [-5.87, 1.12, 47.87], [-4.92, -0.51, 46.5], [-1.89, 4.51, 46.5], [-4.93, 2.77, 46.5], [-1.96, 1.13, 46.43], [-5.87, 1.12, 43.61], [-2.93, 2.75, 43.54], [-0.06, 1.15, 43.54], [-2.88, -0.53, 43.54], [-1.96, 1.12, 42.19], [-0.99, -0.5, 40.84], [-3.85, 1.1, 40.84], [-1.03, 2.77, 40.84], [-3.92, 4.52, 40.77], [-1.96, 1.12, 37.96], [-4.89, -0.64, 37.89], [-2.02, 4.54, 37.89], [-4.84, 2.86, 37.89], [-3.92, 4.52, 36.54], [-2.95, 2.89, 35.19], [-5.81, -2.3, 35.19], [-2.99, -0.62, 35.19], [-5.88, 1.12, 35.12], [-3.92, 4.52, 32.3], [-0.94, 6.13, 32.25], [-4.01, 1.14, 32.25], [-0.92, 2.89, 32.25], [-5.88, 1.13, 30.85], [-4.9, -0.51, 29.52], [-1.91, 4.49, 29.52], [-4.95, 2.79, 29.52], [-1.96, 1.13, 29.82]], "largest_force_eV_per_A": 0.121}, "run_times": ["structure search with the learned potential PET-MAD and D3 (99 atoms): 197 s on 16 vCPUs (Intel Xeon).", "r²SCAN+rVV10 potentials and edges of a bulk crystal in our DFT code, 2 runs (3 to 9 atoms): 5 to 7 s each on 16 vCPUs (AMD EPYC).", "HSE06 band edges of a bulk crystal in our DFT code, 2 runs (3 to 9 atoms): 7 to 12 s each on 16 vCPUs (AMD EPYC).", "r²SCAN+rVV10 relaxation of a slab in our DFT code, 3 runs (36 to 99 atoms): 88 to 731 s each on 16 vCPUs (Intel Xeon).", "r²SCAN+rVV10 single point of a slab in our DFT code, 3 runs (36 to 99 atoms): 40 to 168 s each on 16 vCPUs (Intel Xeon)."]}